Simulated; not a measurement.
{"formula": "Zr10Ga6N", "space_group": "P-31m", "property": "Bader charges", "method": {"name": "r²SCAN, with Bader's analysis of the density", "program": "our DFT code", "known_error": "In our tests on over 100 crystals, our DFT code's and VASP's mean charges of an element differed by 0.01 e in the median, and by about 0.3 e at most, in perchlorates, where our DFT code's match a calculation with all the electrons."}, "notes": ["Sites are numbered by element in the order of the structure's list, and are given only where an element's atoms differ by 0.05 e or more.", "A Bader charge is not an oxidation state: in a salt it's usually smaller, and in an alloy it also counts how the atoms share the space.", "Our own script averages the atoms' charges, and gives any maximum of the density on a bond between two like atoms of a non-metal or metalloid to those atoms.", "Electrons between the atoms, as in an electride, count as an atom's unless the density has a maximum there."], "values": {"mean_charges_e": {"Zr": 1.21, "Ga": -1.7, "N": -1.93}, "charges_of_unlike_sites_e": {"Zr1": 1.06, "Zr2": 1.07, "Zr3": 1.31}, "mean_basin_volumes_Å3": {"Zr": 16.5, "Ga": 24.1, "N": 13.0}}, "structure": {"cell": {"a": 8.08, "c": 5.714}, "sites": [["Zr", "2c", "1/3", "2/3", 0], ["Zr", "2d", "1/3", "2/3", 0.5], ["Zr", "6k", 0.2333, 0, 0.2387], ["Ga", "6k", 0.3972, 0, 0.7453], ["N", "1a", 0, 0, 0]], "relaxed_in": "r²SCAN", "starting_structure": "a guess, made by putting other elements into another crystal's structure, and relaxing or resizing it with learned potentials"}, "ground_state": {"method": "r²SCAN", "program": "our DFT code", "energy_above_hull_meV_per_atom": 7, "magnetic_order": "none"}, "run_times": {"this_property": ["Our DFT code, r²SCAN single point with Bader charges (17 atoms, 324 k-points): 13 s on 16 vCPUs (AMD EPYC)."]}}